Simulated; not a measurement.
{"formula": "MnSb3", "space_group": "Pnma", "property": "magnetic ground state among collinear orders", "method": {"name": "r²SCAN", "program": "dft", "known_error": "On metals of V to Ni other than oxides and halides in our tests, it told rightly whether a magnet has a net moment or is an antiferromagnet in 82 of 96, made strong magnets' net moments 14% too large on average, and gave moments to 13 of 22 that have no magnetic order. Its competing phases and elements may have used any of our builds. Put on one zero, their energies agreed within 0.13 meV per atom in nine of ten, but about one magnetic run in fifty ended in another state."}, "notes": ["The moments are spins alone, and a site's is that within a sphere whose radius is about 0.4 of its atom's shortest bond.", "A label such as Sb2 counts that element's sites, in the structure's order.", "The values with spin–orbit coupling rest on a further run, with no atom moved and the spins started along c. All the others leave it out.", "The polarisation is averaged over about 0.1 eV.", "Moments that are too large can reverse the polarisation's sign, as they do in iron.", "In our tests r²SCAN made most magnetic metals' net moments too large, a few by over half. A weak moment can be several times too large, and even a large one may not be real."], "caution": "Some of these results are doubtful; see the notes after them.", "values": {"magnetic_order": "ferromagnetic", "kind_of_order_is_decided_in_this_method": true, "net_moment_μB_per_formula_unit": 3.68, "magnetisation_T": 0.39, "site_moments_μB": {"Mn": 3.86, "Sb2": -0.15, "Sb3": -0.04}, "spin_polarisation_at_fermi_level_percent": 22, "with_spin_orbit": {"sizes_of_spin_moments_μB": {"Mn": 3.86, "Sb": {"from": 0.01, "to": 0.15}}, "net_spin_moment_μB_per_formula_unit": 3.67}, "without_it_on_the_same_k_points": {"sizes_of_spin_moments_μB": {"Mn": 3.86, "Sb": {"from": 0.01, "to": 0.15}}, "net_spin_moment_μB_per_formula_unit": 3.67}, "list_of_orders": [{"order": "parallel spins", "energy_meV_per_magnetic_atom": 0}, {"order": "spins opposed in none of the Mn–Mn pairs at 4.24 Å, 1/4 at 4.79 Å and 1/4 at 6.64 Å", "energy_meV_per_magnetic_atom": 8.3}, {"order": "spins opposed in none of the Mn–Mn pairs at 4.24 Å, none at 4.79 Å and all at 6.64 Å", "energy_meV_per_magnetic_atom": 19.0}, {"order": "spins opposed in none of the Mn–Mn pairs at 4.24 Å, half at 4.79 Å and all at 6.64 Å", "energy_meV_per_magnetic_atom": 24}, {"order": "spins opposed in all of the Mn–Mn pairs at 4.24 Å, half at 4.79 Å and half at 6.64 Å", "energy_meV_per_magnetic_atom": 94}]}, "structure": {"cell": {"a": 18.327, "b": 4.245, "c": 5.692}, "sites": [["Mn", "4c", 0.1622, 0.25, 0.1799], ["Sb", "4c", 0.0188, 0.25, 0.3371], ["Sb", "4c", 0.2967, 0.25, 0.9666], ["Sb", "4c", 0.3797, 0.25, 0.3968]], "relaxed_in": "r²SCAN", "starting_structure": "a guess, made by putting other elements into a known structure and scaling its cell"}, "ground_state": {"method": "r²SCAN", "program": "dft", "energy_above_hull_meV_per_atom": 79}, "notes_on_the_results": {"notes": ["By their coarse meshes of k-points, the list's energies can be several meV off.", "The crystal's relaxation moved far from the starting structure.", "Another structure of this formula, one built by analogy with a form of FeSb₃, in space group Im-3, lies 24 meV per atom below the crystal.", "This is the lowest state found from 15 collinear starts. The list's distances and energies, per Mn, are from rougher runs with fewer k-points, on the structure relaxed from parallel spins. With the two compared states relaxed and with the full k-points, the best other state of short period (spins opposed in none of the pairs at 4.24 Å, none at 4.79 Å and all at 6.64 Å) lies 9.9 meV per Mn higher. An order that turns over less often, as with two layers up and two down, or unevenly, as with one spin in four, lies closer to parallel spins, at +9.2 meV per Mn with the full k-points, but isn't counted as the best other state. The list leaves out further states, from +29 up."]}}